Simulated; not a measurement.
{"material": "P6₃/mmc InSe(0001) on Fm-3m Ar(111)", "family": "junctions of semiconductors and insulators", "design": {"substrate": "Ar", "film": "InSe", "fit": 1}, "method": "One abrupt interface between two stoichiometric slabs in vacuum, at 0 K, with the film strained to the substrate. Indices are on the axes of each space group's standard setting. Each crystal was relaxed beforehand in r²SCAN+rVV10 in VASP. The learned potential PET-MAD ranked its faces and endings, and with D3 chose the arrangement, and but for magnetic metals and some other magnets set the film's thinning and inner displacements and each slab's far face, which DFT holds as they are. r²SCAN+rVV10 in our DFT code (PAW, 480 eV, dipole correction) relaxed up to 6 Å on each side of the interface, and the same atoms of each slab alone, for up to three pairs of endings. The values are those of the pair with the highest work of separation less the cost of its two cuts, which is the potential's less what the bare slabs gain in DFT. Band edges are those of the unstrained bulk crystals in HSE06, plus any spin–orbit shift from r²SCAN in VASP, lined up by the atoms' potentials in each slab's middle, and followed to the interface along any field there.", "check_against_measurements": {"summary": "The valence offsets were compared with published measurements on 103 pairs, whatever face was measured, and the conduction offsets on 40, many of them derived from measured gaps. They were 0.91 and 0.93 eV off (root mean square). Half of the valence offsets were within 0.38 eV, but 19 missed by over 1 eV, and the worst by 3.9 eV. Sorted afterwards, those with a face that is said to be made neutral by a partly filled plane, or with a warning of a field, did no better than predicting no change, and those with a gap of over 6 eV were about 1.2 eV off. The work and the dipole are unchecked. About a fifth of the library was added after this comparison: most of its magnets, ordered alloys and semimetals, every crystal of over 24 atoms, and those with Pr, Nd or a noble gas.", "properties": {"valence offset": {"bar": "missed, with a mean error in a change of 0.92 eV, against a bar of 0.35 and 1.76 for predicting no change", "least_change_taken_as_resolved": "0.95 eV"}, "conduction offset": {"bar": "missed, with a mean error in a change of 0.70 eV, against a bar of 0.35 and 1.42 for predicting no change", "least_change_taken_as_resolved": "0.95 eV"}}}, "known_limit": "Our DFT code often warns that a k-mesh, which is shifted off Γ, lacks the crystal's symmetry. For 107 bulk crystals with that warning, the HSE06 gaps were within 0.1 eV of VASP's. Its effect on the slabs is untested.", "warnings": ["Nothing tests how far the two crystals would react in time, or whether this interface could be grown. Other faces, endings or oxygen contents can give very different values."], "caution": "Some of these results are doubtful; see the notes after them.", "substrate": {"formula": "Ar", "space_group": "Fm-3m", "lattice_lengths_A": [5.176, 5.176, 5.176], "face": "(111)", "cells_in_the_ending": 1, "outer_planes_before_relaxing": "Ar, Ar at 3.0 Å", "hse06_gap_eV": 10.41, "r2scan_rvv10_gap_without_spin_orbit_coupling_eV": 9.53, "spin_orbit_coupling_included": false, "bare_ionisation_energy_eV": 10.9, "bare_electron_affinity_eV": 0.49}, "film": {"formula": "InSe", "space_group": "P6_3/mmc", "lattice_lengths_A": [4.026, 4.026, 16.911], "face": "(0001)", "cells_in_the_ending": 1, "outer_planes_before_relaxing": "Se, In at 1.3 Å", "on_the_relaxed_bare_face": "each element's outermost atom lies at a depth of 0.0 Å for Se and 1.2 Å for In", "note": "The lattice lengths are the unstrained crystal's, and the bare levels the strained film's.", "hse06_gap_eV": 1.12, "r2scan_rvv10_gap_without_spin_orbit_coupling_eV": 0.81, "spin_orbit_coupling_included": true, "bare_ionisation_energy_eV": 5.75, "bare_electron_affinity_eV": 4.63}, "fit": "3 cells of InSe(0001) on 4 of Ar(111), with [01-10] along [10-1], in 46.4 Å² and 64 atoms; the film is strained by +5.0% and +5.0% in the plane and −3.6% along its normal", "values": {"valence_offset_eV": 5.21, "conduction_offset_eV": -4.08, "work_of_separation_J_per_m2": 0.11, "shortest_distance_across_A": 3.84, "interface_dipole_eV": 0.06, "alignment": "straddling (type I), with the lower conduction edge in InSe and the higher valence edge in InSe"}, "standard_errors": {}, "definitions": {"valence_offset_eV": "The film's valence edge less the substrate's.", "conduction_offset_eV": "The film's conduction edge less the substrate's.", "work_of_separation_J_per_m2": "The energy to part the interface into two relaxed slabs, with the film still strained.", "shortest_distance_across_A": "The shortest distance between an atom of the substrate and one of the film.", "interface_dipole_eV": "How far joining raises the film's levels against the substrate's, from where a common vacuum level puts them."}, "search": ["the learned potential PET-MAD, with D3's dispersion, relaxed 32 placings, and has a work of separation of 0.10 J/m² for this one", "InSe ends, before relaxing and in one cell of its face, in Se, In at 1.3 Å"], "other_endings": [], "bonding": "shortest distance across 3.84 Å (Se–Ar, the film's atom first); contacts within 1.17 times their covalent radii and 0.7 Å of both atoms' shortest: none", "structure": {"cell_A": [[7.321, 0.0, 0.0], [-3.66, 6.34, 0.0], [0.0, 0.0, 57.6]], "symbols": "Ar Ar Ar Ar Ar Ar Ar Ar Ar Ar Ar Ar Ar Ar Ar Ar Ar Ar Ar Ar Ar Ar Ar Ar Ar Ar Ar Ar Se In In Se Se In In Se Se In In Se Se In In Se Se In In Se Se In In Se Se In In Se Se In In Se Se In In Se", "substrate_atoms": 28, "positions_from_the_learned_potential_A": [[3.63, 6.33, 7.13], [1.79, 1.04, 10.22], [-0.0, 2.11, 13.35], [0.0, 0.0, 16.34], [1.83, 1.06, 19.33], [-0.04, 0.16, 22.4], [3.51, 4.41, 25.39], [5.46, 3.16, 7.13], [-0.04, 4.21, 10.22], [-1.83, 5.28, 13.35], [5.49, 3.17, 16.34], [-0.0, 4.23, 19.33], [-1.87, 3.35, 22.41], [5.54, 1.35, 25.35], [-0.03, 6.33, 7.13], [5.45, 1.04, 10.22], [3.66, 2.11, 13.35], [-0.0, 6.34, 16.34], [5.49, 1.06, 19.33], [3.62, 0.15, 22.46], [-0.12, 4.55, 25.61], [1.8, 3.16, 7.13], [3.62, 4.21, 10.22], [1.83, 5.28, 13.35], [1.83, 3.17, 16.34], [3.66, 4.23, 19.33], [1.76, 3.31, 22.41], [1.78, 1.27, 25.48], [4.61, 0.87, 50.47], [3.39, 2.99, 49.32], [3.39, 2.99, 46.51], [4.61, 0.88, 45.36], [3.39, 2.99, 42.31], [4.61, 0.88, 41.16], [4.61, 0.88, 38.36], [3.39, 2.99, 37.2], [4.61, 0.87, 34.16], [3.39, 2.99, 33.01], [3.39, 2.98, 30.21], [4.6, 0.86, 29.05], [0.95, 2.99, 50.47], [-0.27, 5.1, 49.32], [-0.27, 5.1, 46.51], [0.95, 2.99, 45.36], [-0.27, 5.1, 42.31], [0.95, 2.99, 41.16], [0.95, 2.99, 38.36], [-0.27, 5.1, 37.2], [0.95, 2.99, 34.16], [-0.27, 5.1, 33.01], [-0.27, 5.09, 30.2], [0.95, 2.98, 29.04], [-2.71, 5.1, 50.47], [-0.27, 0.87, 49.32], [-0.27, 0.88, 46.51], [-2.71, 5.1, 45.36], [-0.27, 0.88, 42.31], [-2.71, 5.11, 41.16], [-2.71, 5.1, 38.36], [-0.27, 0.88, 37.2], [-2.71, 5.1, 34.16], [-0.27, 0.87, 33.01], [-0.27, 0.86, 30.21], [-2.71, 5.09, 29.05]], "relaxed_positions_A": [[3.63, 6.33, 7.13], [1.79, 1.04, 10.22], [0.0, 2.11, 13.35], [0.0, 0.0, 16.34], [1.83, 1.06, 19.33], [-0.04, 0.16, 22.4], [3.51, 4.41, 25.39], [5.46, 3.16, 7.13], [-0.04, 4.21, 10.22], [-1.83, 5.28, 13.35], [5.49, 3.17, 16.34], [0.0, 4.23, 19.33], [-1.87, 3.35, 22.41], [5.54, 1.35, 25.35], [-0.03, 6.33, 7.13], [5.45, 1.04, 10.22], [3.66, 2.11, 13.35], [0.0, 6.34, 16.34], [5.49, 1.06, 19.33], [3.62, 0.15, 22.46], [-0.12, 4.55, 25.61], [1.8, 3.16, 7.13], [3.62, 4.21, 10.22], [1.83, 5.28, 13.35], [1.83, 3.17, 16.34], [3.66, 4.23, 19.33], [1.76, 3.31, 22.41], [1.78, 1.27, 25.48], [4.61, 0.87, 50.47], [3.39, 2.99, 49.32], [3.39, 2.99, 46.51], [4.61, 0.88, 45.36], [3.39, 2.99, 42.31], [4.61, 0.88, 41.16], [4.61, 0.88, 38.36], [3.39, 2.99, 37.2], [4.61, 0.87, 34.16], [3.39, 2.99, 33.01], [3.39, 2.98, 30.21], [4.6, 0.86, 29.05], [0.95, 2.99, 50.47], [-0.27, 5.1, 49.32], [-0.27, 5.1, 46.51], [0.95, 2.99, 45.36], [-0.27, 5.1, 42.31], [0.95, 2.99, 41.16], [0.95, 2.99, 38.36], [-0.27, 5.1, 37.2], [0.95, 2.99, 34.16], [-0.27, 5.1, 33.01], [-0.27, 5.09, 30.2], [0.95, 2.98, 29.04], [-2.71, 5.1, 50.47], [-0.27, 0.87, 49.32], [-0.27, 0.88, 46.51], [-2.71, 5.1, 45.36], [-0.27, 0.88, 42.31], [-2.71, 5.11, 41.16], [-2.71, 5.1, 38.36], [-0.27, 0.88, 37.2], [-2.71, 5.1, 34.16], [-0.27, 0.87, 33.01], [-0.27, 0.86, 30.21], [-2.71, 5.09, 29.05]], "largest_force_eV_per_A": 0.041}, "notes_on_the_results": {"warnings": ["The joined cell has rearranged, moving an atom of Ar in Ar by 2.0 Å, and another search could end elsewhere.", "Alone, the slab of Ar has rearranged, moving an atom of Ar by 2.1 Å, much as in the joined cell. Its bare levels are that slab's, and the work is measured against it."]}, "run_times": ["structure search with the learned potential PET-MAD and D3 (64 atoms): 143 s on 16 vCPUs (AMD EPYC).", "r²SCAN+rVV10 potentials and edges of a bulk crystal in our DFT code, 2 runs (1 to 8 atoms): 8 to 9 s each on 16 vCPUs (Intel Xeon).", "HSE06 band edges of a bulk crystal in our DFT code, 2 runs (1 to 8 atoms): 5 to 14 s each on 16 vCPUs (AMD EPYC, Intel Xeon).", "r²SCAN+rVV10 relaxation of a slab in our DFT code, 3 runs (28 to 64 atoms): 17 to 61 s each on 16 vCPUs (AMD EPYC).", "r²SCAN+rVV10 single point of a slab in our DFT code, 3 runs (28 to 64 atoms): 13 to 68 s each on 16 vCPUs (AMD EPYC, Intel Xeon)."]}